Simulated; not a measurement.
{"formula": "Mg9ZnGa2", "space_group": "P4/mmm", "property": "plasma frequency and Fermi velocity", "method": {"name": "r²SCAN", "program": "The DFT code and BoltzTraP2 26.3.1", "known_error": "In our tests on 28 metals, its plasma frequencies missed the measured ones by 13% in the median and were mostly too high, most of all in the magnets Fe and FeSn, at 1.7 and 2.6 times the measured."}, "notes": ["BoltzTraP2 interpolated the bands from 10106 irreducible k-points. The sums over the Fermi surface are at 300 K, without spin–orbit coupling. The plasma frequency is Drude's, unscreened. All electrons are taken to have one mean free path λ, which isn't calculated. Correlations that make electrons heavier are left out."], "values": {"plasma_frequency_eV": 7.19, "rms_fermi_velocity_1e5_m_per_s": 10.5, "resistivity_times_mean_free_path_1e-16_ohm_m2": 10.3, "lowest_plasma_frequency_eV": 6.86, "highest_plasma_frequency_eV": 7.35, "resistivity_times_mean_free_path_along_best_axis_1e-16_ohm_m2": 9.89, "resistivity_times_mean_free_path_along_worst_axis_1e-16_ohm_m2": 11.2}, "structure": {"cell": {"a": 4.305, "c": 12.91}, "sites": [["Mg", "1a", 0, 0, 0], ["Mg", "2e", 0, 0.5, 0.5], ["Mg", "2g", 0, 0, 0.3332], ["Mg", "4i", 0, 0.5, 0.1662], ["Zn", "1c", 0.5, 0.5, 0], ["Ga", "2h", 0.5, 0.5, 0.3335]], "relaxed_in": "r²SCAN", "starting_structure": "a guess, made by putting other elements into a known structure and scaling its cell"}, "ground_state": {"method": "r²SCAN", "program": "dft", "energy_above_hull_meV_per_atom": 50, "magnetic_order": "none"}, "notes_on_the_results": {"notes": ["The plasma frequency is 7.35 eV in the ab plane and 6.86 along c, with a root mean square of 7.19. On their own k-mesh, these sums have 0.36 states per eV and atom at the Fermi level.", "The resistivity times λ is 9.89 × 10⁻¹⁶ Ω m² in the ab plane and 11.2 along c, with a harmonic mean of 10.3."]}, "run_times": {"this_property": ["r²SCAN single point with band energies (12 atoms, 243 k-points, bands at 45 k-points): 20 s on 4 vCPUs (AMD EPYC).", "r²SCAN single point with band energies, 18 runs (12 atoms, 243 k-points): from 9 s (bands at 216 k-points) to 72 s (bands at 1,684 k-points) on 16 vCPUs (AMD EPYC), summing to 8.0 min.", "BoltzTraP2, band interpolation and Boltzmann transport, 5 runs (12 atoms): from 11 s (10 bands, 45 irreducible k-points) to 30 s (12 bands, 1,397 irreducible k-points) on 4 vCPUs (AMD EPYC), summing to 92 s.", "BoltzTraP2, band interpolation and Boltzmann transport, 2 runs (12 atoms, 12 bands): 97 s (3,728 irreducible k-points) and 11 min (10,106 irreducible k-points) on 32 vCPUs (AMD EPYC).", "Together these used 9.2 vCPU-hours."]}}